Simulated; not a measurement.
{"formula": "UScPo3", "space_group": "Cmcm", "property": "Bader charges", "method": {"name": "r²SCAN+rVV10, with Bader's analysis of the density", "program": "our DFT code", "known_error": "In our tests on over 100 crystals, our DFT code's and VASP's mean charges of an element differed by 0.01 e in the median, and by about 0.3 e at most, in perchlorates, where our DFT code's match a calculation with all the electrons."}, "notes": ["A Bader charge is not an oxidation state: in a salt it's usually smaller, and in an alloy it also counts how the atoms share the space.", "Our own script averages the atoms' charges, and gives any maximum of the density on a bond between two like atoms of a non-metal or metalloid to those atoms.", "Electrons between the atoms, as in an electride, count as an atom's unless the density has a maximum there.", "The values leave out spin–orbit coupling.", "The remaining notes are on the crystal's structure and ground state.", "Nearly all the compounds of Po from which the hull is built are copies of like elements' compounds, so a missing competing phase is likelier than usual.", "A partly filled 5f shell has several states in r²SCAN, and a calculation can end in one that is up to 0.1 eV per atom above the lowest, with another gap and another ranking of the magnetic orders. In our tests, r²SCAN's volumes for metals with moments on uranium ran from 4% too small to 7% too large.", "DFT can miss strong correlation in the 5f bands of uranium, so the real states at the Fermi level may be quite different.", "r²SCAN+rVV10 can give a metal moments that are too large, or that the real one lacks, and can choose the wrong order."], "caution": "The crystal's structure or ground state is in some doubt; see the notes after the results.", "values": {"mean_charges_e": {"U": 1.59, "Sc": 1.61, "Po": -1.06}, "mean_basin_volumes_Å3": {"U": 25.2, "Sc": 12.4, "Po": 41.7}}, "structure": {"cell": {"a": 4.294, "b": 14.075, "c": 10.761}, "sites": [["U", "4c", 0, 0.2496, 0.25], ["Sc", "4a", 0, 0, 0], ["Po", "4c", 0, 0.9216, 0.25], ["Po", "8f", 0, 0.3559, 0.5559]], "relaxed_in": "r²SCAN+rVV10", "starting_structure": "a guess, made by putting other elements into another crystal's structure, with its cell estimated from like compounds, by learned potentials and a fit to DFT's volumes"}, "ground_state": {"method": "r²SCAN+rVV10", "program": "our DFT code", "energy_above_hull_meV_per_atom": 0, "magnetic_order": "ferromagnetic", "kind_of_order_is_decided_in_this_method": false}, "notes_on_the_results": {"notes": ["The remaining notes are on the crystal's structure and ground state.", "Two compounds that might be among its lowest competing phases, U₁₁Po₂₀ (structure by analogy, space group P4, with 31 atoms in its primitive cell) and U₈ScPo₁₇ (structure by analogy, space group C2/m, with 26 atoms in its primitive cell), went uncalculated, so the energy above the hull may be too low.", "The ground state's moments on uranium are the spins alone, without the orbital moments that spin–orbit coupling brings. The real moments on uranium, and their order, may be quite different, and in many such metals they vanish.", "The magnetic order is undecided, since the lowest states are too close to rank with confidence.", "Spin–orbit coupling takes the ground state's density of states at the Fermi level from 0.10 to 0.16 per eV per atom."]}, "run_times": {"this_property": ["Our DFT code, r²SCAN+rVV10 single point with Bader charges (10 atoms, 320 k-points, spin-polarised): 79 s on 16 vCPUs (Intel Xeon)."]}}